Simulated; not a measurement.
{"formula": "FrBr4", "space_group": "P2_1/c", "property": "Bader charges", "method": {"name": "r²SCAN+rVV10, with Bader's analysis of the density", "program": "our DFT code", "known_error": "In our tests on over 100 crystals, our DFT code's and VASP's mean charges of an element differed by 0.01 e in the median, and by about 0.3 e at most, in perchlorates, where our DFT code's match a calculation with all the electrons."}, "notes": ["Sites are numbered by element in the order of the structure's list, and are given only where an element's atoms differ by 0.05 e or more.", "A Bader charge is not an oxidation state: in a salt it's usually smaller, and in an alloy it also counts how the atoms share the space.", "Our own script averages the atoms' charges, and gives any maximum of the density on a bond between two like atoms of a non-metal or metalloid to those atoms.", "The values leave out spin–orbit coupling.", "The remaining notes are on the crystal's structure and ground state.", "Nearly all the compounds of Fr from which the hull is built are copies of like elements' compounds, so a missing competing phase is likelier than usual.", "The gap of a halide in r²SCAN+rVV10 is typically 25 to 35% too narrow, by our tests.", "With spin–orbit coupling a gap in r²SCAN+rVV10 is usually too narrow, so it needn't be nearer the real one than the gap without."], "values": {"mean_charges_e": {"Fr": 0.86, "Br": -0.22}, "charges_of_unlike_sites_e": {"Br1": -0.14, "Br2": -0.38, "Br3": -0.03, "Br4": -0.32}, "mean_basin_volumes_Å3": {"Fr": 41.4, "Br": 36.2}}, "structure": {"cell": {"a": 9.388, "b": 8.094, "c": 10.812, "beta": 114.5}, "sites": [["Fr", "4e", 0.22, 0.1372, 0.31], ["Br", "4e", 0.0525, 0.6366, 0.9983], ["Br", "4e", 0.1804, 0.5362, 0.4661], ["Br", "4e", 0.3759, 0.7032, 0.394], ["Br", "4e", 0.4539, 0.1191, 0.678]], "relaxed_in": "r²SCAN+rVV10", "starting_structure": "a guess, made by putting other elements into another crystal's structure, with its cell estimated from like compounds, by learned potentials and a fit to DFT's volumes"}, "ground_state": {"method": "r²SCAN+rVV10", "program": "our DFT code", "energy_above_hull_meV_per_atom": 0, "magnetic_order": "none"}, "run_times": {"this_property": ["Our DFT code, r²SCAN+rVV10 single point with Bader charges (20 atoms, 60 k-points): 30 s on 16 vCPUs (Intel Xeon)."]}}